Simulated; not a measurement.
{"property": "nucleation of a metal on a surface: a small cluster, flat against heaped", "metal": "In", "atoms": 2, "substrate": "bare RuO₂(110)", "series": ["In clusters on bare RuO₂(110), by the number of atoms", "Clusters of 2 atoms on bare RuO₂(110), by the metal", "Clusters of 2 In atoms, by the substrate"], "slab": "The slab was cut from the bulk crystal, with 3 trilayers. The lowest is held at the bulk's places. Its cell has 108 atoms. This slab's lowest state is magnetic in r²SCAN+rVV10, and more weakly so in RPBE, which wasn't checked against a measurement.", "method": "Plane-wave PAW DFT, with a dipole correction, a 3×3 k-mesh and 0.15 eV of Gaussian smearing, from which the energies are extrapolated to none. PBEsol (cutoff 510 eV) chose the structures. r²SCAN+rVV10 (570 eV) and RPBE (510 eV) relaxed those again wherever they give a value, with no wider search. All are on r²SCAN+rVV10's lattice. In the DFT code each final energy had a search for lower electronic states with collinear spins, which doesn't try every magnetic order. There is no spin–orbit, zero-point or thermal term, and no vibrations were calculated. The free atom is in each method's lowest state, which needn't be the real atom's.", "search": "The learned potentials PET-MAD-S v1.6.0 and PET-OMat-S v1.0.0 (with D3) and a third one relaxed 350 random, grown and altered starts, and any that split or came within 4.3 Å of its periodic image was dropped. PBEsol at 450 eV on a 2×2 k-mesh shifted off Γ began to relax 10 of their low structures, and went on with 6, of which 2 had the full settings. A potential also chose some of the relaxations' steps, but every structure here ends on DFT's own forces (at most 0.06 eV/Å, or 0.08 in the other relaxed methods).", "definitions": "A cluster is heaped if an atom sits on top of others, or stands over 1.2 Å above one and clearly further from the slab, so an upright one counts. Any other is called flat, and can be tilted, puckered or even three-dimensional. Either may be a saddle. One under which a bond of the slab has parted counts apart, as reacted. Reactions, alloying and defects weren't searched for. But for their difference, the energies are of the lower of flat and heaped, and a positive binding is a gain.", "known_errors": "This method missed our own marks against measurements. In r²SCAN+rVV10, dimers' binding on metals had a median error of 47% (0.09 eV; always guessing the measured median gives 34%), too strong in 6 of 14, with the right sign in 10 of 11 changes over 0.1 eV. Lone atoms' binding, nearly all on metals, had a median error of 26% (0.53 eV; always guessing the measured median gives 15%), too strong in 21 of 26, with the right sign in 48 of 62 changes over 0.1 eV. Whether the flat cluster of six is the lower gave the observed wetting in 50 of 59 pairs, and wrongly said 'wets' in 9 and 'does not wet' in 0, while guessing that metals alone are wetted gets 50. No nitride, silica or passivated face was among these. A search of twice the effort from another seed, on 25 random pairs of this sort, ended over 0.1 eV lower for 8 of 129 structures and as much higher for 1 (by at most 1.2 eV, or 11% of that one's binding against free atoms). It found 6 forms that the first hadn't, and missed 3. With a denser mesh (and a metal one layer thicker) or a wider sheet, the binding per atom of 12 clusters of four against free atoms moved by at most 0.09 eV (2%). Heaped less flat moved by at most 0.11 eV (10% of its mean size), but for one case whose new search missed the lowest heap, by 2.0 eV.", "doubts": ["Some of these results are doubtful; see the notes after them."], "energies_eV": {"binding per atom, against lone adatoms": {"PBEsol": 0.02, "r²SCAN+rVV10": -0.13}, "binding of the last atom, against a lone adatom": {"PBEsol": 0.04, "r²SCAN+rVV10": -0.26}, "binding per atom, against free atoms": {"PBEsol": 3.1, "r²SCAN+rVV10": 3.17}}, "agreement_on_the_sign": {"binding per atom, against lone adatoms": "too close to tell, as a value is within 0.04 eV of zero"}, "changes_of_form": ["In RPBE the flat cluster fell apart."], "forms_not_found": {"heaped": "Of the heaped structures that PBEsol followed, 2 fell apart."}, "structures_in_PBEsol": {"surface_cell_ang": [[11.25, 0.0], [-4.16, 10.45]], "flat": {"shape": "a line", "raised_atoms": 0, "distances_between_neighbours_ang": [3.63], "each_atom's_nearest_in_the_slab_ang": ["O 2.13", "O 2.13"], "heights_over_the_clean_slab's_highest_atom_but_H_ang": [1.21, 1.21], "largest_move_of_a_slab_atom_but_H_ang": 0.2, "bader_charge_e": 1.46, "atoms'_Hirshfeld_moments_muB": [0.0, 0.0], "moment_of_the_cell_muB": 3.0, "work_function_eV": 4.38, "binding_within_the_cluster_lifted_off_and_frozen_eV": 1.24, "binding_of_that_frozen_cluster_to_the_slab_eV": 4.96, "distance_to_its_periodic_image_ang": 7.7, "atoms_from_its_middle_ang": ["In -0.33 1.79 0.00", "In 0.33 -1.79 0.00"], "nearest_slab_atoms_ang": ["O -0.50 -3.46 -1.01", "O 0.46 3.48 -1.01", "O 0.67 1.02 -2.36", "O -0.70 -0.99 -2.36", "Ru 1.30 -0.85 -2.47", "Ru -1.34 0.87 -2.47", "O 1.89 -2.74 -2.36", "O -1.92 2.76 -2.36", "Ru 1.76 2.65 -2.33", "Ru -1.80 -2.62 -2.33"]}}, "lone_adatom": {"binding_against_the_free_atom_eV": {"PBEsol": 3.08, "r²SCAN+rVV10": 3.3, "RPBE": 2.58}, "in_PBEsol": {"each_atom's_nearest_in_the_slab_ang": ["O 2.31, O 2.32"], "heights_over_the_clean_slab's_highest_atom_but_H_ang": [1.86], "largest_move_of_a_slab_atom_but_H_ang": 0.12, "bader_charge_e": 0.76, "atoms'_Hirshfeld_moments_muB": [0.0], "moment_of_the_cell_muB": 5.3, "work_function_eV": 4.72}}, "free_atom's_unpaired_electrons": {"PBEsol": 1.0, "r²SCAN+rVV10": 1.0, "RPBE": 1.0}, "clean_slab_in_PBEsol": {"work_function_eV": 5.39}, "notes_on_the_results": {"doubts": ["The clean slab is magnetic in PBEsol, r²SCAN+rVV10 and RPBE, which may be an artefact, and the energies there include whatever of that magnetism the metal quenches."]}, "run_times": ["relaxations with a learned potential, and not DFT, 4 runs (109 to 110 atoms): 2 to 24 s each on one shared H100.", "search for a cluster's structures on the learned potential PET-MAD-S v1.6.0, 2 runs (109 to 110 atoms): 202 to 742 s each on 8 vCPUs (AMD EPYC, Intel Xeon).", "search for a cluster's structures on the learned potential PET-OMat-S v1.0.0, 2 runs (109 to 110 atoms): 117 to 328 s each on 8 vCPUs (Intel Xeon).", "PBEsol points of a first look at a cluster, in the DFT code, 5 runs (109 to 110 atoms): 14 to 20 s each on one H100.", "PBEsol points of a first look at a cluster (first steps chosen on PET-MAD-S v1.6.0, corrected to them), in the DFT code, 6 runs (109 to 110 atoms): 22 to 26 s each on one H100.", "PBEsol points of a first look at a cluster (first steps chosen on PET-OMat-S v1.0.0, corrected to them), in the DFT code, 7 runs (109 to 110 atoms): 22 to 24 s each on one H100.", "PBEsol points that relax a cluster (first steps chosen on PET-OMat-S v1.0.0, corrected to them), in the DFT code, 4 runs (110 atoms): 21 to 26 s each on one H100.", "PBEsol points that relax a cluster (first steps chosen on PET-MAD-S v1.6.0, corrected to them), in the DFT code (110 atoms): 60 s on one H100.", "PBEsol points that relax a cluster, with the search for lower states (first steps chosen on PET-OMat-S v1.0.0, corrected to them), in the DFT code (110 atoms): 42 s on one H100.", "PBEsol points that relax a cluster, with the search for lower states (first steps chosen on PET-MAD-S v1.6.0, corrected to them), in the DFT code (110 atoms): 181 s on one H100.", "PBEsol points that relax a cluster, with the search for lower states, in the DFT code, 3 runs (109 to 110 atoms): 52 to 150 s each on one H100.", "r²SCAN+rVV10 points that relax a cluster, with the search for lower states (first steps chosen on PET-OMat-S v1.0.0, corrected to them), in the DFT code (110 atoms): 65 s on one H100.", "RPBE points that relax a cluster, with the search for lower states (first steps chosen on PET-OMat-S v1.0.0, corrected to them), in the DFT code (110 atoms): 168 s on one H100.", "PBEsol single points of a cluster lifted off its slab, with the search for lower states, in the DFT code (2 atoms): 30 s on one H100.", "r²SCAN+rVV10 relaxation of a clean slab (108 atoms): 725 s on 16 vCPUs (AMD EPYC).", "PBEsol relaxation of a clean slab, 2 runs (108 atoms): 105 to 591 s each on 16 vCPUs (AMD EPYC).", "test of whether clusters break a slab's bonds, on the learned potential PET-MAD-S v1.6.0 (112 atoms): 265 s on 4 vCPUs (AMD EPYC).", "test of whether clusters break a slab's bonds, on the learned potential PET-OMat-S v1.0.0 (112 atoms): 124 s on 4 vCPUs (Intel Xeon).", "drawing of a cluster's random starts, 14 runs (109 to 114 atoms): 2 to 5 s each on 4 vCPUs (AMD EPYC, Intel Xeon).", "PBEsol points that relax a cluster, in the DFT code, 2 runs (109 atoms): 16 to 19 s each on one H100.", "r²SCAN+rVV10 points that relax a cluster, with the search for lower states, in the DFT code (109 atoms): 84 s on one H100.", "RPBE relaxation of a clean slab, 2 runs (108 atoms): 111 to 871 s each on 16 vCPUs (AMD EPYC, Intel Xeon).", "RPBE points that relax a cluster, with the search for lower states, in the DFT code (109 atoms): 55 s on one H100.", "PBEsol single point of a clean slab, with the search for lower states, in the DFT code (108 atoms): 368 s on 16 vCPUs (AMD EPYC).", "PBEsol states of a free atom in the DFT code (1 atoms): 118 s on 8 vCPUs (AMD EPYC).", "r²SCAN+rVV10 single point of a clean slab, with the search for lower states, in the DFT code (108 atoms): 645 s on 16 vCPUs (AMD EPYC).", "r²SCAN+rVV10 states of a free atom in the DFT code (1 atoms): 224 s on 8 vCPUs (AMD EPYC).", "RPBE single point of a clean slab, with the search for lower states, in the DFT code (108 atoms): 355 s on 16 vCPUs (AMD EPYC).", "RPBE states of a free atom in the DFT code (1 atoms): 85 s on 8 vCPUs (Intel Xeon)."]}